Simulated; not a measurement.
{"solid": "Ni4N", "about": "A crystal that was tested as a rival to conductors in their atomic layer deposition. It may be unstable, or no solid at these temperatures. It was relaxed from a database's structure, with no shaking. No other forms were searched, so this needn't be the lowest or the usual one.", "method": "Plane-wave PAW DFT, with no Hubbard U or spin–orbit coupling. rev-vdW-DF2 made the structures, and the other functionals are single points on those. Each energy had a search for lower electronic states, and is extrapolated to no smearing. optB88-vdW is close kin to rev-vdW-DF2, so their agreement shows little, and RPBE has no dispersion, which leaves layered and molecular crystals strained or unbound. Every functional's thermal terms come from rev-vdW-DF2's harmonic phonons (by phonopy), at a fixed volume, with no electronic, magnetic or configurational entropy. Melting, sublimation and other changes of phase are ignored.", "lab_check": "This sort of solid hasn't been checked against measurements here.", "formation_in_eV_an_atom": {"from": "solid Ni and N₂ as an ideal gas at 1 bar", "static_energy": {"rev-vdW-DF2": 0.057, "r²SCAN+rVV10": 0.056, "optB88-vdW": 0.055, "RPBE": 0.164}, "agreement_on_that": "The methods agree on the sign, and range over 0.11 eV an atom, or 131% of their mean.", "enthalpy_at_298_K": {"rev-vdW-DF2": 0.056, "r²SCAN+rVV10": 0.055, "optB88-vdW": 0.054, "RPBE": 0.163}, "free_energy_at_200_°C": {"rev-vdW-DF2": 0.103, "r²SCAN+rVV10": 0.102, "optB88-vdW": 0.101, "RPBE": 0.21}, "free_energy_at_300_°C": {"rev-vdW-DF2": 0.113, "r²SCAN+rVV10": 0.112, "optB88-vdW": 0.111, "RPBE": 0.22}, "free_energy_at_400_°C": {"rev-vdW-DF2": 0.122, "r²SCAN+rVV10": 0.121, "optB88-vdW": 0.12, "RPBE": 0.229}}, "in_rev-vdW-DF2": {"space_group": "Pm-3m (221)", "volume_in_Å³_an_atom": 10.21, "shortest_distances_in_Å": {"Ni–Ni": 2.623, "N–Ni": 1.855}, "structure": {"cell": {"a_Å": 3.71, "b_Å": 3.71, "c_Å": 3.71, "alpha": 90.0, "beta": 90.0, "gamma": 90.0}, "fractional_positions": "Ni 0.0000 0.0000 0.0000; Ni 0.5000 0.5000 0.0000; Ni 0.5000 0.0000 0.5000; Ni 0.0000 0.5000 0.5000; N 0.5000 0.5000 0.5000"}, "phonons": {"atoms_in_the_supercell": 45, "highest_in_cm⁻¹_with_no_LO–TO_splitting": 646, "zero_point_energy_in_eV_an_atom": 0.044, "entropy_at_298_K_in_J/K_a_mole_of_formula_units": 156.3}}, "moments_in_μB": {"rev-vdW-DF2": {"largest_on_an_atom": 0.65, "net_a_formula_unit": 1.44}, "r²SCAN+rVV10": {"largest_on_an_atom": 0.96, "net_a_formula_unit": 2.13}, "optB88-vdW": {"largest_on_an_atom": 0.63, "net_a_formula_unit": 1.32}, "RPBE": {"largest_on_an_atom": 0.67, "net_a_formula_unit": 1.55}}, "doubts": ["Only collinear magnetic orders that fit this cell were searched."], "run_times": ["rev-vdW-DF2 relaxation of a crystal (5 atoms): 7 s on 16 vCPUs (AMD EPYC).", "rev-vdW-DF2 single point, with a search for lower electronic states (5 atoms): 13 s on 16 vCPUs (AMD EPYC).", "r²SCAN+rVV10 single point, with a search for lower electronic states (5 atoms): 31 s on 16 vCPUs (AMD EPYC).", "optB88-vdW single point, with a search for lower electronic states (5 atoms): 14 s on 16 vCPUs (AMD EPYC).", "RPBE single point, with a search for lower electronic states (5 atoms): 13 s on 16 vCPUs (AMD EPYC).", "rev-vdW-DF2 forces for phonopy's finite displacements, in the DFT code (45 atoms): 126 s on 16 vCPUs (AMD EPYC)."]}